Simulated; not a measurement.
{"material": "Pca2₁ PtGeSe(010) on I-42m Cu₂HgSiTe₄(001)", "family": "junctions of semiconductors and insulators", "design": {"substrate": "Cu2HgSiTe4", "film": "PtGeSe", "fit": 1}, "method": "One abrupt interface between two stoichiometric slabs in vacuum, at 0 K, with the film strained to the substrate. Indices are on the axes of each space group's standard setting. Each crystal was relaxed beforehand in r²SCAN+rVV10 in VASP. The learned potential PET-MAD ranked its faces and endings, and with D3 chose the arrangement, and but for magnetic metals and some other magnets set the film's thinning and inner displacements and each slab's far face, which DFT holds as they are. r²SCAN+rVV10 in our DFT code (PAW, 480 eV, dipole correction) relaxed up to 6 Å on each side of the interface, and the same atoms of each slab alone, for up to three pairs of endings. The values are those of the pair with the highest work of separation less the cost of its two cuts, which is the potential's less what the bare slabs gain in DFT. Band edges are those of the unstrained bulk crystals in HSE06, plus any spin–orbit shift from r²SCAN in VASP, lined up by the atoms' potentials in each slab's middle, and followed to the interface along any field there.", "check_against_measurements": {"summary": "The valence offsets were compared with published measurements on 103 pairs, whatever face was measured, and the conduction offsets on 40, many of them derived from measured gaps. They were 0.91 and 0.93 eV off (root mean square). Half of the valence offsets were within 0.38 eV, but 19 missed by over 1 eV, and the worst by 3.9 eV. Sorted afterwards, those with a face that is said to be made neutral by a partly filled plane, or with a warning of a field, did no better than predicting no change, and those with a gap of over 6 eV were about 1.2 eV off. The work and the dipole are unchecked. About a fifth of the library was added after this comparison: most of its magnets, ordered alloys and semimetals, every crystal of over 24 atoms, and those with Pr, Nd or a noble gas.", "properties": {"valence offset": {"bar": "missed, with a mean error in a change of 0.92 eV, against a bar of 0.35 and 1.76 for predicting no change", "least_change_taken_as_resolved": "0.95 eV"}, "conduction offset": {"bar": "missed, with a mean error in a change of 0.70 eV, against a bar of 0.35 and 1.42 for predicting no change", "least_change_taken_as_resolved": "0.95 eV"}}}, "warnings": ["Spin–orbit coupling may close or invert Cu₂HgSiTe₄'s gap, which these edges don't allow for, so they may be out by a few tenths of an eV.", "Nothing tests how far the two crystals would react in time, or whether this interface could be grown. Other faces, endings or oxygen contents can give very different values."], "caution": "Some of these results are doubtful; see the notes after them.", "substrate": {"formula": "Cu2HgSiTe4", "space_group": "I-42m", "lattice_lengths_A": [6.121, 6.121, 11.793], "face": "(001)", "cells_in_the_ending": 1, "outer_planes_before_relaxing": "Cu, Te₂ at 1.4 Å, HgSi at 2.9 Å (the cut goes through a plane of Cu₂, and leaves it partly filled, with Cu)", "on_the_relaxed_bare_face": "each element's outermost atom lies at a depth of 0.0 Å for Cu, 0.0 Å for Te, 1.6 Å for Hg and 1.7 Å for Si", "hse06_gap_eV": 0.69, "r2scan_rvv10_gap_without_spin_orbit_coupling_eV": 0.3, "spin_orbit_coupling_included": true, "bare_ionisation_energy_eV": 4.79, "bare_electron_affinity_eV": 4.1}, "film": {"formula": "PtGeSe", "space_group": "Pca2_1", "lattice_lengths_A": [6.037, 6.093, 6.01], "face": "(010)", "cells_in_the_ending": 1, "outer_planes_before_relaxing": "Se₂, Pt₂ at 0.8 Å, Ge₂ at 1.5 Å, Ge₂ at 3.0 Å", "on_the_relaxed_bare_face": "each element's outermost atom lies at a depth of 0.0 Å for Se, 0.8 Å for Pt and 1.3 Å for Ge", "note": "The lattice lengths are the unstrained crystal's, and the bare levels the strained film's.", "hse06_gap_eV": 0.9, "r2scan_rvv10_gap_without_spin_orbit_coupling_eV": 0.67, "spin_orbit_coupling_included": true, "bare_ionisation_energy_eV": 5.85, "bare_electron_affinity_eV": 4.96}, "fit": "1 cell of PtGeSe(010) on 1 of Cu₂HgSiTe₄(001), with [100] along [100], in 37.5 Å² and 80 atoms; the film is strained by +1.8% and +1.4% in the plane and −0.8% along its normal", "values": {"valence_offset_eV": -0.08, "conduction_offset_eV": 0.12, "work_of_separation_J_per_m2": 0.84, "shortest_distance_across_A": 2.37, "interface_dipole_eV": 0.98, "alignment": "between types I and II, as the two valence edges are nearly level"}, "standard_errors": {}, "definitions": {"valence_offset_eV": "The film's valence edge less the substrate's.", "conduction_offset_eV": "The film's conduction edge less the substrate's.", "work_of_separation_J_per_m2": "The energy to part the interface into two relaxed slabs, with the film still strained.", "shortest_distance_across_A": "The shortest distance between an atom of the substrate and one of the film.", "interface_dipole_eV": "How far joining raises the film's levels against the substrate's, from where a common vacuum level puts them."}, "search": ["the learned potential PET-MAD, with D3's dispersion, relaxed 32 placings, and has a work of separation of 0.89 J/m² for this one", "Cu₂HgSiTe₄ ends, before relaxing and in one cell of its face, in Cu, Te₂ at 1.4 Å, HgSi at 2.9 Å (the cut goes through a plane of Cu₂, and leaves it partly filled, with Cu)", "PtGeSe ends, before relaxing and in one cell of its face, in Se₂, Pt₂ at 0.8 Å, Ge₂ at 1.5 Å, Ge₂ at 3.0 Å"], "other_endings": [], "bonding": "shortest distance across 2.37 Å (Se–Cu, the film's atom first); contacts within 1.17 times their covalent radii and 0.7 Å of both atoms' shortest: Se–Cu 2.7 per nm² at 2.37 Å, Pt–Te 5.3 per nm² at 2.95–2.98 Å", "structure": {"cell_A": [[6.121, 0.0, 0.0], [0.0, 6.121, 0.0], [0.0, 0.0, 60.48]], "symbols": "Cu Te Te Hg Si Te Te Cu Cu Te Te Hg Si Te Te Cu Cu Te Te Hg Si Te Te Cu Cu Te Te Hg Si Te Te Cu Se Se Pt Pt Ge Ge Ge Ge Pt Pt Se Se Se Se Pt Pt Ge Ge Ge Ge Pt Pt Se Se Se Se Pt Pt Ge Ge Ge Ge Pt Pt Se Se Se Se Pt Pt Ge Ge Ge Ge Pt Pt Se Se", "substrate_atoms": 32, "positions_from_the_learned_potential_A": [[3.06, 0.05, 7.49], [1.2, 4.62, 7.52], [4.97, 1.53, 7.52], [3.05, 3.05, 9.02], [6.12, 6.12, 9.18], [4.69, 4.71, 10.74], [1.43, 1.41, 10.74], [6.12, 3.06, 12.09], [3.06, 6.12, 12.09], [4.46, 1.66, 13.44], [1.66, 4.46, 13.44], [0.0, 0.0, 15.04], [3.06, 3.06, 15.04], [1.66, 1.66, 16.63], [4.46, 4.46, 16.63], [3.06, 0.0, 17.99], [0.0, 3.06, 17.99], [1.4, 4.72, 19.34], [4.72, 1.4, 19.34], [3.06, 3.06, 20.93], [0.0, 0.0, 20.93], [4.72, 4.72, 22.53], [1.4, 1.4, 22.53], [6.12, 3.06, 23.88], [3.06, 6.12, 23.88], [4.45, 1.69, 25.2], [1.6, 4.49, 25.27], [6.08, 0.16, 26.93], [3.04, 3.08, 26.8], [2.16, 1.33, 28.41], [4.48, 4.42, 28.38], [6.07, 2.51, 28.63], [3.9, 4.36, 52.99], [2.31, 1.3, 52.99], [4.63, 2.06, 52.15], [1.58, 5.12, 52.15], [5.35, 5.85, 51.65], [0.86, 2.78, 51.65], [3.89, 2.84, 49.98], [2.32, 5.9, 49.98], [4.6, 5.13, 49.35], [1.62, 2.06, 49.35], [5.37, 1.36, 48.63], [0.85, 4.42, 48.63], [3.92, 4.4, 46.95], [2.29, 1.34, 46.95], [4.69, 2.03, 46.21], [1.52, 5.08, 46.21], [5.36, 5.84, 45.53], [0.85, 2.77, 45.53], [3.91, 2.77, 43.99], [2.3, 5.84, 44.0], [4.57, 5.08, 43.31], [1.63, 2.03, 43.31], [5.36, 1.35, 42.57], [0.86, 4.4, 42.58], [3.92, 4.4, 40.91], [2.29, 1.34, 40.91], [4.69, 2.03, 40.17], [1.52, 5.08, 40.17], [5.36, 5.84, 39.48], [0.85, 2.77, 39.49], [3.91, 2.77, 37.95], [2.3, 5.84, 37.95], [4.57, 5.08, 37.27], [1.63, 2.03, 37.27], [5.36, 1.35, 36.53], [0.86, 4.4, 36.53], [3.91, 4.41, 34.86], [2.3, 1.35, 34.86], [4.68, 2.05, 34.14], [1.53, 5.11, 34.14], [5.38, 5.86, 33.49], [0.84, 2.8, 33.48], [3.9, 2.81, 31.9], [2.32, 5.86, 31.89], [4.62, 5.09, 31.27], [1.62, 2.06, 31.26], [5.33, 1.31, 30.59], [0.9, 4.42, 30.5]], "relaxed_positions_A": [[3.06, 0.05, 7.49], [1.2, 4.62, 7.52], [4.97, 1.53, 7.52], [3.05, 3.05, 9.02], [6.12, 6.12, 9.18], [4.69, 4.71, 10.74], [1.43, 1.41, 10.74], [6.12, 3.06, 12.09], [3.06, 6.12, 12.09], [4.46, 1.66, 13.44], [1.66, 4.46, 13.44], [0.0, 0.0, 15.04], [3.06, 3.06, 15.04], [1.66, 1.66, 16.63], [4.46, 4.46, 16.63], [3.06, 0.0, 17.99], [0.0, 3.06, 17.99], [1.4, 4.72, 19.34], [4.72, 1.4, 19.34], [3.06, 3.06, 20.93], [0.0, 0.0, 20.93], [4.72, 4.72, 22.53], [1.4, 1.4, 22.53], [6.12, 3.06, 23.88], [3.06, 6.12, 23.88], [4.43, 1.71, 25.19], [1.58, 4.51, 25.27], [6.08, 0.16, 26.89], [3.03, 3.09, 26.84], [2.18, 1.3, 28.44], [4.56, 4.38, 28.38], [6.01, 2.34, 28.55], [3.92, 4.37, 52.99], [2.33, 1.31, 52.99], [4.65, 2.07, 52.15], [1.59, 5.13, 52.15], [5.37, 5.86, 51.65], [0.87, 2.79, 51.65], [3.91, 2.85, 49.98], [2.34, 5.91, 49.98], [4.61, 5.13, 49.35], [1.63, 2.07, 49.35], [5.38, 1.37, 48.63], [0.86, 4.43, 48.64], [3.94, 4.41, 46.95], [2.31, 1.35, 46.95], [4.71, 2.04, 46.21], [1.53, 5.09, 46.22], [5.37, 5.85, 45.53], [0.86, 2.78, 45.53], [3.92, 2.78, 43.99], [2.31, 5.85, 44.0], [4.59, 5.09, 43.31], [1.64, 2.04, 43.31], [5.37, 1.36, 42.57], [0.88, 4.41, 42.58], [3.94, 4.41, 40.91], [2.31, 1.35, 40.91], [4.71, 2.04, 40.17], [1.53, 5.09, 40.17], [5.37, 5.85, 39.49], [0.86, 2.78, 39.49], [3.92, 2.78, 37.95], [2.31, 5.85, 37.96], [4.59, 5.09, 37.27], [1.64, 2.04, 37.27], [5.37, 1.36, 36.53], [0.88, 4.41, 36.54], [3.93, 4.42, 34.85], [2.31, 1.36, 34.85], [4.7, 2.05, 34.12], [1.55, 5.12, 34.12], [5.4, 5.88, 33.47], [0.86, 2.82, 33.45], [3.92, 2.8, 31.88], [2.34, 5.85, 31.88], [4.64, 5.09, 31.27], [1.64, 2.06, 31.23], [5.36, 1.29, 30.57], [0.93, 4.41, 30.48]], "largest_force_eV_per_A": 0.018}, "notes_on_the_results": {"known_limit": "Our DFT code often warns that a k-mesh, which is shifted off Γ, lacks the crystal's symmetry. For 107 bulk crystals with that warning, the HSE06 gaps were within 0.1 eV of VASP's. Its effect on the slabs is untested. ", "warnings": ["Cu₂HgSiTe₄'s bare levels, and so the dipole, are those of its partly filled plane, and may be far from a real surface's. So may the line-up, where the crystals hardly bond.", "The joined cell has rearranged, moving an atom of Cu in Cu₂HgSiTe₄ by 1.4 Å, and another search could end elsewhere.", "Alone, the slab of Cu₂HgSiTe₄ has rearranged, moving an atom of Cu by 1.3 Å. Its bare levels are that slab's, and the work is measured against it."]}, "run_times": ["structure search with the learned potential PET-MAD and D3 (80 atoms): 138 s on 16 vCPUs (AMD EPYC).", "r²SCAN+rVV10 potentials and edges of a bulk crystal in our DFT code, 2 runs (8 to 12 atoms): 9 to 10 s each on 16 vCPUs (AMD EPYC).", "HSE06 band edges of a bulk crystal in our DFT code, 2 runs (8 to 12 atoms): 22 to 24 s each on 16 vCPUs (AMD EPYC).", "r²SCAN+rVV10 relaxation of a slab in our DFT code, 3 runs (32 to 80 atoms): 68 to 400 s each on 16 vCPUs (AMD EPYC, Intel Xeon).", "r²SCAN+rVV10 single point of a slab in our DFT code, 3 runs (32 to 80 atoms): 20 to 185 s each on 16 vCPUs (AMD EPYC)."]}